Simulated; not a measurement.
{"formula": "La2MnO2Se2", "space_group": "P-4m2", "property": "effective masses", "method": {"name": "r²SCAN without spin–orbit coupling or phonons, as the bare bands' conductivity masses, averaged over each edge's carriers at 300 K", "program": "The DFT code and BoltzTraP2 26.3.1", "known_error": "We have no test on magnets, whose masses depend strongly on the functional."}, "notes": ["A carrier's mass is the harmonic mean over directions.", "The distance to the next band is the least at one k-point, among the states within 0.1 eV of the edge.", "The moments are held in their order, which a real crystal may have lost at 300 K. Another order, even of nearly the same energy, can halve or double a heavy mass.", "The remaining notes are on the crystal's structure and ground state.", "r²SCAN can choose the wrong magnetic order, or give one to a crystal that really has none."], "caution": "The crystal's structure or ground state is in some doubt; see the notes after the results.", "values": {"electron_mass_mₑ": 0.97, "electron_masses_by_direction_mₑ": {"in the ab plane": 0.72, "along c": 3.1}, "electron_density_of_states_mass_mₑ": 1.0, "effective_density_of_conduction_states_at_300_K_per_cm3": 2.5e+19, "distance_to_the_next_conduction_band_of_its_spin_eV": 0.04, "hole_mass_mₑ": 2.1, "hole_masses_by_direction_mₑ": {"in the ab plane": 1.6, "along c": 6.6}, "hole_density_of_states_mass_mₑ": 7.0, "effective_density_of_valence_states_at_300_K_per_cm3": 4.6e+20, "distance_to_the_next_valence_band_of_its_spin_eV": 0.0}, "structure": {"cell": {"a": 4.052, "c": 9.099}, "sites": [["La", "2g", 0, 0.5, 0.3642], ["Mn", "1a", 0, 0, 0], ["O", "1c", 0.5, 0.5, 0.5], ["O", "1d", 0, 0, 0.5], ["Se", "2g", 0, 0.5, 0.831]], "relaxed_in": "r²SCAN", "starting_structure": "a guess, made by putting other elements into another crystal's structure, and relaxing or resizing it with learned potentials"}, "ground_state": {"method": "r²SCAN", "program": "dft", "energy_above_hull_meV_per_atom": 0, "magnetic_order": "antiferromagnetic"}, "notes_on_the_results": {"notes": ["The magnetic cell is twice as large as the crystal's primitive cell. That folds the bands, so the next band can be the same one, brought from another wavevector.", "The remaining notes are on the crystal's structure and ground state.", "Without a U, the gap in r²SCAN of a compound with moments on an open d shell can be several times too narrow."]}, "run_times": {"this_property": ["r²SCAN single point with band energies, 6 runs (14 atoms, 147 k-points, spin-polarised): from 15 s (bands at 14 k-points) to 2.0 min (bands at 320 k-points) on 16 vCPUs (AMD EPYC), summing to 7.1 min.", "r²SCAN single point with band energies (14 atoms, 147 k-points, bands at 1 k-point, spin-polarised): 30 s on 4 vCPUs (AMD EPYC).", "BoltzTraP2, band interpolation and Boltzmann transport (14 atoms, 14 bands, 410 irreducible k-points): 15 s on 4 vCPUs (AMD EPYC).", "Together these used 1.9 vCPU-hours."]}}